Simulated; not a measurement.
{"formula": "NbS2", "space_group": "P-6m2", "property": "plasma frequency and Fermi velocity", "method": {"name": "r²SCAN+rVV10", "program": "The DFT code and BoltzTraP2 26.3.1", "known_error": "In our tests on 28 metals, its plasma frequencies missed the measured ones by 13% in the median and were mostly too high, most of all in the magnets Fe and FeSn, at 1.7 and 2.6 times the measured."}, "notes": ["BoltzTraP2 interpolated the bands from 1355 irreducible k-points. The sums over the Fermi surface are at 300 K, without spin–orbit coupling. The plasma frequency is Drude's, unscreened. All electrons are taken to have one mean free path λ, which isn't calculated. Correlations that make electrons heavier are left out.", "These are the figures of the magnetic order that is given, and can change much with that order.", "The remaining notes are on the crystal's structure and ground state.", "r²SCAN+rVV10 can give a metal moments that are too large, or that the real one lacks, and can choose the wrong order."], "caution": "The crystal's structure or ground state is in some doubt; see the notes after the results.", "structure": {"cell": {"a": 3.344, "c": 24.343}, "sites": [["Nb", "1a", 0, 0, 0], ["Nb", "1d", "1/3", "2/3", 0.5], ["Nb", "2g", 0, 0, 0.2484], ["S", "2g", 0, 0, 0.4359], ["S", "2h", "1/3", "2/3", 0.064], ["S", "2i", "2/3", "1/3", 0.1845], ["S", "2i", "2/3", "1/3", 0.3126]], "relaxed_in": "r²SCAN+rVV10", "starting_structure": "a guess, made by putting other elements into another crystal's structure, and relaxing or resizing it with learned potentials"}, "values": {"plasma_frequency_eV": 1.7, "rms_fermi_velocity_1e5_m_per_s": 2.0, "resistivity_times_mean_free_path_1e-16_ohm_m2": 45.9, "lowest_plasma_frequency_eV": 1.11, "highest_plasma_frequency_eV": 1.93, "resistivity_times_mean_free_path_along_best_axis_1e-16_ohm_m2": 34.9, "resistivity_times_mean_free_path_along_worst_axis_1e-16_ohm_m2": 123, "spin_polarisation_of_current_percent": 39}, "ground_state": {"method": "r²SCAN+rVV10", "program": "dft", "energy_above_hull_meV_per_atom": 0, "magnetic_order": "ferromagnetic", "kind_of_order_is_decided_in_this_method": false}, "notes_on_the_results": {"notes": ["The plasma frequency is 1.93 eV in the ab plane and 1.11 along c, with a root mean square of 1.70.", "The resistivity times λ is 34.9 × 10⁻¹⁶ Ω m² in the ab plane and 123 along c, with a harmonic mean of 45.9.", "The mean plasma frequency is 1.42 eV for the majority spin and 0.94 eV for the minority spin, which add in squares. In these sums the two spins have 0.06 and 0.48 states per eV and atom, with root-mean-square velocities of 4.90 and 1.18 × 10⁵ m/s. With one relaxation time, the current's spin polarisation is 39%, in favour of the majority spin.", "The remaining notes are on the crystal's structure and ground state.", "The magnetic order is undecided, since the lowest states are too close to rank with confidence."]}, "run_times": {"this_property": ["r²SCAN+rVV10 single point with band energies, 10 runs (12 atoms, 450 k-points, spin-polarised): from 16 s (bands at 88 k-points) to 2.3 min (bands at 320 k-points) on 16 vCPUs, summing to 11 min.", "BoltzTraP2, band interpolation and Boltzmann transport, 5 runs (12 atoms, 10 bands): from 5 s (225 irreducible k-points) to 25 s (1,355 irreducible k-points) on 4 vCPUs (AMD EPYC), summing to 52 s.", "Together these used 3.0 vCPU-hours."]}}